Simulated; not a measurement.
{"material": "Ia-3 Y₂O₃(110) on P-62m SrAs(10-10)", "family": "junctions of semiconductors and insulators", "design": {"substrate": "SrAs", "film": "Y2O3", "fit": 1}, "method": "One abrupt interface between two stoichiometric slabs in vacuum, at 0 K, with the film strained to the substrate. Indices are on the axes of each space group's standard setting. Each crystal was relaxed beforehand in r²SCAN+rVV10 in VASP. The learned potential PET-MAD ranked its faces and endings, and with D3 chose the arrangement, and but for magnetic metals and some other magnets set the film's thinning and inner displacements and each slab's far face, which DFT holds as they are. r²SCAN+rVV10 in our DFT code (PAW, 480 eV, dipole correction) relaxed up to 6 Å on each side of the interface, and the same atoms of each slab alone, for up to three pairs of endings. The values are those of the pair with the highest work of separation less the cost of its two cuts, which is the potential's less what the bare slabs gain in DFT. Band edges are those of the unstrained bulk crystals in HSE06, plus any spin–orbit shift from r²SCAN in VASP, lined up by the atoms' potentials in each slab's middle, and followed to the interface along any field there.", "check_against_measurements": {"summary": "The valence offsets were compared with published measurements on 103 pairs, whatever face was measured, and the conduction offsets on 40, many of them derived from measured gaps. They were 0.91 and 0.93 eV off (root mean square). Half of the valence offsets were within 0.38 eV, but 19 missed by over 1 eV, and the worst by 3.9 eV. Sorted afterwards, those with a face that is said to be made neutral by a partly filled plane, or with a warning of a field, did no better than predicting no change, and those with a gap of over 6 eV were about 1.2 eV off. The work and the dipole are unchecked. About a fifth of the library was added after this comparison: most of its magnets, ordered alloys and semimetals, every crystal of over 24 atoms, and those with Pr, Nd or a noble gas.", "properties": {"valence offset": {"bar": "missed, with a mean error in a change of 0.92 eV, against a bar of 0.35 and 1.76 for predicting no change", "least_change_taken_as_resolved": "0.95 eV"}, "conduction offset": {"bar": "missed, with a mean error in a change of 0.70 eV, against a bar of 0.35 and 1.42 for predicting no change", "least_change_taken_as_resolved": "0.95 eV"}}}, "warnings": ["Only those faces of Y₂O₃ that have small cells were tried, so it may have one of lower energy.", "Nothing tests how far the two crystals would react in time, or whether this interface could be grown. Other faces, endings or oxygen contents can give very different values."], "caution": "Some of these results are doubtful; see the notes after them.", "substrate": {"formula": "SrAs", "space_group": "P-62m", "lattice_lengths_A": [8.263, 8.263, 6.242], "face": "(10-10)", "cells_in_the_ending": 1, "outer_planes_before_relaxing": "SrAs₂, Sr at 0.3 Å, Sr₂As₂ at 2.5 Å", "on_the_relaxed_bare_face": "each element's outermost atom lies at a depth of 0.0 Å for Sr and 0.0 Å for As", "hse06_gap_eV": 0.57, "r2scan_rvv10_gap_without_spin_orbit_coupling_eV": 0.3, "spin_orbit_coupling_included": true, "bare_ionisation_energy_eV": 3.27, "bare_electron_affinity_eV": 2.7}, "film": {"formula": "Y2O3", "space_group": "Ia-3", "lattice_lengths_A": [10.585, 10.585, 10.585], "face": "(110)", "cells_in_the_ending": 1, "outer_planes_before_relaxing": "YO₃, Y₃O₂ at 0.4 Å, O at 0.6 Å, Y₃O₃ at 2.1 Å", "on_the_relaxed_bare_face": "each element's outermost atom lies at a depth of 0.0 Å for O and 0.2 Å for Y", "note": "The lattice lengths are the unstrained crystal's, and the bare levels the strained film's.", "hse06_gap_eV": 5.68, "r2scan_rvv10_gap_without_spin_orbit_coupling_eV": 4.61, "spin_orbit_coupling_included": true, "bare_ionisation_energy_eV": 6.04, "bare_electron_affinity_eV": 0.36}, "fit": "2 cells of Y₂O₃(110) on 3 of SrAs(10-10), with [001] along [1-213], in 154.7 Å² and 344 atoms; the film is strained by +2.1% and −4.4% in the plane and +1.3% along its normal", "values": {"valence_offset_eV": -3.69, "conduction_offset_eV": 1.42, "work_of_separation_J_per_m2": 1.24, "shortest_distance_across_A": 2.39, "interface_dipole_eV": -0.92, "alignment": "straddling (type I), with the lower conduction edge in SrAs and the higher valence edge in SrAs"}, "standard_errors": {}, "definitions": {"valence_offset_eV": "The film's valence edge less the substrate's.", "conduction_offset_eV": "The film's conduction edge less the substrate's.", "work_of_separation_J_per_m2": "The energy to part the interface into two relaxed slabs, with the film still strained.", "shortest_distance_across_A": "The shortest distance between an atom of the substrate and one of the film.", "interface_dipole_eV": "How far joining raises the film's levels against the substrate's, from where a common vacuum level puts them."}, "search": ["the learned potential PET-MAD, with D3's dispersion, relaxed 32 placings of 2 pairs of endings, and has a work of separation of 1.34 J/m² for this one", "SrAs ends, before relaxing and in one cell of its face, in SrAs₂, Sr at 0.3 Å, Sr₂As₂ at 2.5 Å", "Y₂O₃ ends, before relaxing and in one cell of its face, in YO₃, Y₃O₂ at 0.4 Å, O at 0.6 Å, Y₃O₃ at 2.1 Å"], "other_endings": ["in the same DFT with Y₂O₃ ending in Y₃O₃, YO₃ at 0.4 Å, YO₃ at 1.9 Å, Y₃O₂ at 2.2 Å, which ranks 0.27 J/m² behind: valence offset −3.48 eV, conduction offset +1.63 eV, dipole −0.89 eV and work of separation 0.95 J/m², with a bare ionisation energy of 5.86 eV for Y₂O₃ and O–Sr nearest across (its joined cell's furthest atom, of O, moved 1.27 Å; less sure, for states deep in a bare slab's gap and a rearranged joined cell)"], "bonding": "shortest distance across 2.39 Å (O–Sr, the film's atom first); contacts within 1.17 times their covalent radii and 0.7 Å of both atoms' shortest: O–Sr 5.2 per nm² at 2.39–2.62 Å, Y–As 4.5 per nm² at 2.82–3.34 Å", "structure": {"cell_A": [[6.242, 8.263, 0.0], [-12.484, 8.263, 0.0], [0.0, 0.0, 60.48]], "symbols": "Sr As As Sr Sr Sr As As Sr As As Sr Sr As As Sr Sr Sr As As Sr As As Sr Sr As As Sr Sr Sr As As Sr As As Sr Sr As As Sr Sr Sr As As Sr As As Sr Sr As As Sr Sr Sr As As Sr As As Sr Sr As As Sr Sr Sr As As Sr As As Sr Sr As As Sr Sr Sr As As Sr As As Sr Sr As As Sr Sr Sr As As Sr As As Sr Sr As As Sr Sr Sr As As Sr As As Sr Sr As As Sr Sr Sr As As Sr As As Sr Sr As As Sr Sr Sr As As Sr As As Sr Sr As As Sr Sr Sr As As Sr As As Sr Y O O O Y Y O O O Y O Y O O Y Y O O Y O Y O O O Y Y O O O Y O Y O O Y Y O O Y O Y O O O Y Y O O O Y O Y O O Y Y O O Y O Y O O O Y Y O O O Y O Y O O Y Y O O Y O Y O O O Y Y O O O Y O Y O O Y Y O O Y O Y O O O Y Y O O O Y O Y O O Y Y O O Y O Y O O O Y Y O O O Y O Y O O Y Y O O Y O Y O O O Y Y O O O Y O Y O O Y Y O O Y O Y O O O Y Y O O O Y O Y O O Y Y O O Y O Y O O O Y Y O O O Y O Y O O Y Y O O Y O", "substrate_atoms": 144, "positions_from_the_learned_potential_A": [[-3.12, 10.59, 7.26], [-7.5, 8.29, 7.35], [-11.24, 8.29, 7.35], [-6.24, 13.87, 7.49], [-6.25, 9.85, 9.7], [-9.36, 7.09, 9.64], [-1.86, 12.41, 9.54], [-4.38, 12.41, 9.55], [-6.24, 13.68, 11.85], [-1.28, 8.26, 12.02], [-4.97, 8.26, 12.02], [-3.12, 10.93, 12.17], [-9.36, 6.8, 14.25], [-1.28, 12.39, 14.4], [-4.97, 12.39, 14.4], [-6.24, 9.54, 14.57], [-6.24, 13.96, 16.79], [-3.12, 11.2, 16.79], [-1.88, 8.26, 16.79], [-4.37, 8.26, 16.79], [-6.24, 9.54, 19.01], [-1.28, 12.39, 19.17], [-4.97, 12.39, 19.17], [-9.36, 6.8, 19.33], [-3.12, 10.93, 21.4], [-7.52, 8.26, 21.56], [-11.21, 8.26, 21.56], [-6.24, 13.68, 21.72], [-6.24, 9.83, 23.94], [-9.36, 7.06, 23.94], [-1.88, 12.39, 23.94], [-4.37, 12.39, 23.94], [-6.24, 13.68, 26.16], [-1.28, 8.26, 26.33], [-4.97, 8.26, 26.33], [-3.12, 10.93, 26.48], [-9.36, 6.8, 28.56], [-1.28, 12.39, 28.71], [-4.97, 12.39, 28.71], [-6.24, 9.54, 28.88], [-6.2, 13.99, 31.22], [-3.2, 11.23, 31.05], [-1.96, 8.24, 31.07], [-4.44, 8.28, 31.08], [-6.18, 9.73, 33.24], [-1.3, 12.38, 33.06], [-4.88, 12.54, 33.62], [-8.72, 6.92, 33.75], [-9.36, 10.59, 7.26], [4.99, 8.29, 7.35], [1.25, 8.29, 7.35], [0.0, 5.6, 7.49], [-0.0, 1.59, 9.7], [3.12, 7.09, 9.64], [-8.11, 12.41, 9.54], [1.87, 4.14, 9.55], [0.0, 5.41, 11.85], [-7.52, 8.26, 12.02], [-11.21, 8.26, 12.02], [-9.36, 10.93, 12.17], [3.12, 6.8, 14.25], [-7.52, 12.39, 14.4], [1.28, 4.13, 14.4], [-0.0, 1.28, 14.57], [-0.0, 5.7, 16.79], [-9.36, 11.2, 16.79], [-8.12, 8.26, 16.79], [-10.61, 8.26, 16.79], [-0.0, 1.28, 19.01], [-7.52, 12.39, 19.17], [1.28, 4.13, 19.17], [3.12, 6.8, 19.33], [-9.36, 10.93, 21.4], [4.97, 8.26, 21.56], [1.28, 8.26, 21.56], [-0.0, 5.41, 21.72], [0.0, 1.57, 23.94], [3.12, 7.06, 23.94], [-8.12, 12.39, 23.94], [1.88, 4.13, 23.94], [-0.0, 5.41, 26.16], [-7.52, 8.26, 26.33], [-11.21, 8.26, 26.33], [-9.36, 10.93, 26.48], [3.12, 6.8, 28.56], [-7.52, 12.39, 28.71], [1.28, 4.13, 28.71], [-0.0, 1.28, 28.88], [-0.06, 5.75, 31.01], [-9.32, 11.22, 31.09], [-8.04, 8.31, 31.02], [-10.52, 8.28, 31.2], [0.42, 1.17, 33.77], [-7.46, 12.41, 33.59], [1.24, 4.17, 33.09], [2.93, 6.76, 33.69], [-3.12, 2.33, 7.26], [-1.25, 8.29, 7.35], [-5.0, 8.29, 7.35], [-6.24, 5.6, 7.49], [-0.0, 9.85, 9.7], [-3.12, 7.09, 9.64], [-1.86, 4.14, 9.54], [-4.38, 4.14, 9.55], [-6.24, 5.41, 11.85], [4.97, 8.26, 12.02], [1.28, 8.26, 12.02], [-3.12, 2.66, 12.17], [-3.12, 6.8, 14.25], [-1.28, 4.13, 14.4], [-4.97, 4.13, 14.4], [0.0, 9.54, 14.57], [-6.24, 5.7, 16.79], [-3.12, 2.93, 16.79], [4.37, 8.26, 16.79], [1.88, 8.26, 16.79], [0.0, 9.54, 19.01], [-1.28, 4.13, 19.17], [-4.97, 4.13, 19.17], [-3.12, 6.8, 19.33], [-3.12, 2.66, 21.4], [-1.28, 8.26, 21.56], [-4.97, 8.26, 21.56], [-6.24, 5.41, 21.72], [-0.0, 9.83, 23.94], [-3.12, 7.06, 23.94], [-1.88, 4.13, 23.94], [-4.37, 4.13, 23.94], [-6.24, 5.41, 26.16], [4.97, 8.26, 26.33], [1.28, 8.26, 26.33], [-3.12, 2.66, 26.48], [-3.12, 6.8, 28.56], [-1.28, 4.13, 28.71], [-4.97, 4.13, 28.71], [-0.0, 9.54, 28.88], [-6.25, 5.7, 30.94], [-3.07, 2.78, 31.2], [4.37, 8.2, 31.19], [1.85, 8.21, 31.11], [-0.39, 9.41, 33.44], [-1.2, 4.1, 33.71], [-5.09, 3.76, 33.28], [-3.45, 6.32, 33.26], [-1.51, 3.0, 53.18], [3.14, 6.98, 53.21], [-8.75, 9.56, 53.22], [-0.78, 0.95, 53.09], [-11.01, 9.56, 52.99], [-4.79, 5.41, 53.0], [-10.59, 7.48, 52.9], [0.54, 3.41, 52.89], [-2.7, 4.82, 53.06], [-8.36, 7.41, 52.8], [-5.75, 4.17, 51.57], [4.11, 8.36, 51.59], [-2.7, 2.33, 51.48], [0.35, 5.9, 51.24], [-1.89, 6.17, 51.33], [-8.15, 10.34, 51.26], [-7.29, 14.73, 51.22], [-10.44, 10.08, 50.93], [1.42, 4.03, 50.95], [-7.48, 8.25, 50.93], [-4.84, 5.07, 49.56], [-10.61, 7.45, 49.48], [4.96, 8.93, 49.52], [-2.52, 4.96, 49.44], [-2.13, 2.81, 49.34], [-8.42, 7.0, 49.31], [0.09, 3.26, 49.25], [1.75, 11.17, 49.2], [2.3, 5.19, 49.15], [-11.54, 9.39, 49.09], [2.05, 8.16, 47.75], [-5.24, 14.53, 47.68], [-4.49, 6.08, 47.65], [-10.19, 10.42, 47.56], [4.32, 8.25, 47.44], [1.2, 4.11, 47.44], [0.11, 6.07, 47.33], [-2.48, 2.16, 47.23], [1.39, 10.23, 47.21], [-12.14, 8.33, 47.13], [-7.93, 7.09, 45.79], [0.12, 3.06, 45.72], [-2.46, 5.34, 45.68], [2.3, 4.98, 45.63], [-4.83, 5.42, 45.53], [-11.05, 9.51, 45.56], [-4.44, 3.28, 45.45], [3.65, 7.54, 45.38], [-8.85, 9.04, 45.41], [-2.1, 3.17, 45.29], [-12.0, 8.28, 43.97], [0.98, 4.24, 43.91], [-8.99, 6.44, 43.9], [3.45, 10.02, 43.69], [-8.16, 10.31, 43.65], [-1.92, 6.18, 43.65], [-10.42, 10.61, 43.61], [-4.22, 5.92, 43.4], [4.53, 8.12, 43.39], [-1.2, 4.08, 43.33], [-11.1, 9.19, 42.01], [-4.36, 3.32, 41.89], [1.87, 4.83, 41.92], [-8.77, 9.09, 41.85], [-8.38, 6.94, 41.77], [-2.16, 2.85, 41.74], [3.21, 7.38, 41.67], [-4.5, 15.29, 41.62], [-0.84, 1.04, 41.58], [-5.28, 5.27, 41.51], [-1.07, 4.09, 40.19], [-8.36, 10.35, 40.08], [-10.7, 10.16, 40.02], [-7.08, 14.53, 39.97], [1.2, 4.1, 39.88], [4.34, 8.25, 39.9], [3.23, 10.19, 39.78], [-8.7, 6.3, 39.59], [-1.69, 6.15, 39.65], [-9.02, 12.43, 39.6], [-1.67, 2.98, 38.28], [3.37, 7.19, 38.01], [-8.68, 9.42, 37.97], [-0.78, 0.88, 38.17], [-11.07, 9.5, 37.86], [-4.84, 5.33, 38.08], [-10.69, 7.32, 37.8], [0.51, 3.37, 37.83], [-2.65, 4.96, 37.82], [-8.39, 7.25, 37.64], [-5.87, 4.18, 36.61], [4.18, 8.54, 36.43], [-2.75, 2.32, 36.54], [0.43, 5.93, 36.18], [-5.15, 14.36, 36.01], [-8.15, 10.42, 36.01], [-6.63, 15.89, 35.34], [-10.52, 10.01, 35.73], [1.4, 3.99, 35.91], [-7.24, 8.42, 35.11], [-4.63, 11.26, 53.18], [-6.23, 6.98, 53.21], [0.61, 9.56, 53.22], [-3.9, 9.21, 53.09], [-1.65, 9.56, 52.99], [-7.92, 13.67, 53.0], [-1.23, 7.48, 52.9], [-2.59, 11.68, 52.89], [-5.82, 13.08, 53.06], [1.0, 7.41, 52.8], [-8.87, 12.44, 51.57], [-5.25, 8.36, 51.59], [-5.83, 10.59, 51.48], [-2.77, 14.16, 51.24], [-5.01, 14.44, 51.33], [1.22, 10.34, 51.26], [-4.16, 6.47, 51.22], [-1.08, 10.08, 50.93], [-1.7, 12.29, 50.95], [1.88, 8.25, 50.93], [-7.96, 13.33, 49.56], [-1.25, 7.45, 49.48], [-4.4, 8.93, 49.52], [-5.64, 13.22, 49.44], [-5.26, 11.07, 49.34], [0.94, 7.0, 49.31], [-3.03, 11.52, 49.25], [-7.62, 11.17, 49.2], [-7.07, 5.19, 49.15], [-2.17, 9.39, 49.09], [-7.32, 8.16, 47.75], [-2.12, 6.27, 47.68], [-7.61, 14.34, 47.65], [-0.83, 10.42, 47.56], [-5.05, 8.25, 47.44], [-1.92, 12.38, 47.44], [-3.01, 14.33, 47.33], [-5.6, 10.42, 47.23], [-7.97, 10.23, 47.21], [-2.77, 8.33, 47.13], [1.43, 7.09, 45.79], [-3.0, 11.32, 45.72], [-5.58, 13.6, 45.68], [-7.06, 4.98, 45.63], [-7.95, 13.69, 45.53], [-1.68, 9.51, 45.56], [-7.56, 11.54, 45.45], [-5.71, 7.54, 45.38], [0.51, 9.04, 45.41], [-5.22, 11.44, 45.29], [-2.64, 8.28, 43.97], [-2.14, 12.5, 43.91], [0.37, 6.44, 43.9], [-5.91, 10.02, 43.69], [1.2, 10.31, 43.65], [-5.04, 14.44, 43.65], [-1.05, 10.61, 43.61], [-7.34, 14.19, 43.4], [-4.83, 8.12, 43.39], [-4.33, 12.34, 43.33], [-1.74, 9.19, 42.01], [-7.48, 11.58, 41.89], [-1.26, 13.09, 41.92], [0.6, 9.09, 41.85], [0.98, 6.94, 41.77], [-5.28, 11.11, 41.74], [-6.15, 7.38, 41.67], [-1.38, 7.02, 41.62], [-3.96, 9.31, 41.58], [-8.4, 13.54, 41.51], [-4.22, 12.32, 40.11], [1.01, 10.38, 40.09], [-1.36, 10.18, 40.01], [-3.95, 6.31, 39.98], [-1.94, 12.35, 39.86], [-5.02, 8.28, 39.87], [-6.13, 10.19, 39.73], [0.71, 6.31, 39.6], [-4.87, 14.37, 39.62], [-5.9, 4.2, 39.59], [-4.84, 11.21, 38.14], [-6.09, 7.18, 37.95], [0.72, 9.53, 38.02], [-3.92, 9.11, 38.06], [-1.66, 9.54, 37.84], [-8.03, 13.54, 38.08], [-1.24, 7.4, 37.85], [-2.61, 11.66, 37.76], [-5.86, 13.2, 37.69], [1.12, 7.36, 37.61], [-9.06, 12.39, 36.58], [-5.22, 8.37, 36.34], [-5.98, 10.4, 36.48], [-2.82, 14.23, 35.97], [-1.75, 6.05, 36.2], [1.38, 10.49, 36.1], [-3.53, 7.17, 35.46], [-0.95, 10.06, 35.75], [-1.61, 12.23, 35.87], [2.13, 8.34, 35.54]], "relaxed_positions_A": [[-3.12, 10.59, 7.26], [-7.5, 8.29, 7.35], [-11.24, 8.29, 7.35], [-6.24, 13.87, 7.49], [-6.25, 9.85, 9.7], [-9.36, 7.09, 9.64], [-1.86, 12.41, 9.54], [-4.38, 12.41, 9.55], [-6.24, 13.68, 11.85], [-1.28, 8.26, 12.02], [-4.97, 8.26, 12.02], [-3.12, 10.93, 12.17], [-9.36, 6.8, 14.25], [-1.28, 12.39, 14.4], [-4.97, 12.39, 14.4], [-6.24, 9.54, 14.57], [-6.24, 13.96, 16.79], [-3.12, 11.2, 16.79], [-1.88, 8.26, 16.79], [-4.37, 8.26, 16.79], [-6.24, 9.54, 19.01], [-1.28, 12.39, 19.17], [-4.97, 12.39, 19.17], [-9.36, 6.8, 19.33], [-3.12, 10.93, 21.4], [-7.52, 8.26, 21.56], [-11.21, 8.26, 21.56], [-6.24, 13.68, 21.72], [-6.24, 9.83, 23.94], [-9.36, 7.06, 23.94], [-1.88, 12.39, 23.94], [-4.37, 12.39, 23.94], [-6.24, 13.68, 26.16], [-1.28, 8.26, 26.33], [-4.97, 8.26, 26.33], [-3.12, 10.93, 26.48], [-9.36, 6.8, 28.56], [-1.28, 12.39, 28.71], [-4.97, 12.39, 28.71], [-6.24, 9.54, 28.88], [-6.19, 13.96, 31.22], [-3.16, 11.22, 31.05], [-1.96, 8.23, 31.1], [-4.44, 8.29, 31.1], [-6.21, 9.74, 33.22], [-1.25, 12.4, 33.08], [-4.8, 12.52, 33.64], [-8.73, 6.91, 33.74], [-9.36, 10.59, 7.26], [4.99, 8.29, 7.35], [1.25, 8.29, 7.35], [0.0, 5.6, 7.49], [-0.0, 1.59, 9.7], [3.12, 7.09, 9.64], [-8.11, 12.41, 9.54], [1.87, 4.14, 9.55], [0.0, 5.41, 11.85], [-7.52, 8.26, 12.02], [-11.21, 8.26, 12.02], [-9.36, 10.93, 12.17], [3.12, 6.8, 14.25], [-7.52, 12.39, 14.4], [1.28, 4.13, 14.4], [0.0, 1.28, 14.57], [0.0, 5.7, 16.79], [-9.36, 11.2, 16.79], [-8.12, 8.26, 16.79], [-10.61, 8.26, 16.79], [0.0, 1.28, 19.01], [-7.52, 12.39, 19.17], [1.28, 4.13, 19.17], [3.12, 6.8, 19.33], [-9.36, 10.93, 21.4], [4.97, 8.26, 21.56], [1.28, 8.26, 21.56], [0.0, 5.41, 21.72], [0.0, 1.57, 23.94], [3.12, 7.06, 23.94], [-8.12, 12.39, 23.94], [1.88, 4.13, 23.94], [0.0, 5.41, 26.16], [-7.52, 8.26, 26.33], [-11.21, 8.26, 26.33], [-9.36, 10.93, 26.48], [3.12, 6.8, 28.56], [-7.52, 12.39, 28.71], [1.28, 4.13, 28.71], [0.0, 1.28, 28.88], [-0.04, 5.74, 31.02], [-9.32, 11.22, 31.08], [-8.03, 8.32, 31.04], [-10.52, 8.26, 31.24], [0.41, 1.18, 33.76], [-7.4, 12.46, 33.69], [1.29, 4.17, 33.11], [2.95, 6.76, 33.7], [-3.12, 2.33, 7.26], [-1.25, 8.29, 7.35], [-5.0, 8.29, 7.35], [-6.24, 5.6, 7.49], [-0.0, 9.85, 9.7], [-3.12, 7.09, 9.64], [-1.86, 4.14, 9.54], [-4.38, 4.14, 9.55], [-6.24, 5.41, 11.85], [4.97, 8.26, 12.02], [1.28, 8.26, 12.02], [-3.12, 2.66, 12.17], [-3.12, 6.8, 14.25], [-1.28, 4.13, 14.4], [-4.97, 4.13, 14.4], [0.0, 9.54, 14.57], [-6.24, 5.7, 16.79], [-3.12, 2.93, 16.79], [4.37, 8.26, 16.79], [1.88, 8.26, 16.79], [0.0, 9.54, 19.01], [-1.28, 4.13, 19.17], [-4.97, 4.13, 19.17], [-3.12, 6.8, 19.33], [-3.12, 2.66, 21.4], [-1.28, 8.26, 21.56], [-4.97, 8.26, 21.56], [-6.24, 5.41, 21.72], [0.0, 9.83, 23.94], [-3.12, 7.06, 23.94], [-1.88, 4.13, 23.94], [-4.37, 4.13, 23.94], [-6.24, 5.41, 26.16], [4.97, 8.26, 26.33], [1.28, 8.26, 26.33], [-3.12, 2.66, 26.48], [-3.12, 6.8, 28.56], [-1.28, 4.13, 28.71], [-4.97, 4.13, 28.71], [0.0, 9.54, 28.88], [-6.23, 5.71, 30.93], [-3.05, 2.8, 31.19], [4.38, 8.21, 31.22], [1.85, 8.23, 31.13], [-0.35, 9.42, 33.42], [-1.16, 4.14, 33.73], [-5.03, 3.77, 33.34], [-3.45, 6.36, 33.3], [-1.53, 3.01, 53.18], [3.12, 6.99, 53.21], [-8.77, 9.57, 53.22], [-0.8, 0.96, 53.09], [-11.03, 9.57, 52.99], [-4.81, 5.42, 53.0], [-10.61, 7.49, 52.9], [0.52, 3.43, 52.89], [-2.72, 4.83, 53.06], [-8.38, 7.42, 52.8], [-5.77, 4.19, 51.57], [4.09, 8.38, 51.59], [-2.72, 2.34, 51.48], [0.33, 5.91, 51.24], [-1.91, 6.19, 51.33], [-8.17, 10.35, 51.26], [-7.3, 14.74, 51.22], [-10.46, 10.1, 50.93], [1.4, 4.04, 50.95], [-7.5, 8.26, 50.93], [-4.86, 5.08, 49.56], [-10.63, 7.46, 49.48], [4.94, 8.95, 49.52], [-2.54, 4.97, 49.44], [-2.15, 2.82, 49.34], [-8.44, 7.01, 49.31], [0.07, 3.27, 49.25], [1.73, 11.18, 49.2], [2.28, 5.21, 49.15], [-11.56, 9.41, 49.1], [2.03, 8.18, 47.75], [-5.26, 14.55, 47.68], [-4.5, 6.09, 47.65], [-10.21, 10.44, 47.56], [4.3, 8.26, 47.44], [1.18, 4.13, 47.44], [0.09, 6.08, 47.33], [-2.5, 2.17, 47.23], [1.37, 10.24, 47.21], [-12.16, 8.35, 47.13], [-7.95, 7.1, 45.79], [0.1, 3.07, 45.72], [-2.48, 5.35, 45.68], [2.28, 4.99, 45.63], [-4.85, 5.44, 45.53], [-11.07, 9.52, 45.56], [-4.46, 3.29, 45.45], [3.63, 7.55, 45.38], [-8.87, 9.05, 45.41], [-2.12, 3.19, 45.29], [-12.02, 8.29, 43.97], [0.96, 4.25, 43.91], [-9.01, 6.45, 43.9], [3.43, 10.03, 43.69], [-8.18, 10.33, 43.65], [-1.94, 6.19, 43.65], [-10.44, 10.62, 43.61], [-4.24, 5.94, 43.4], [4.51, 8.14, 43.39], [-1.22, 4.09, 43.33], [-11.12, 9.2, 42.01], [-4.38, 3.34, 41.89], [1.85, 4.84, 41.92], [-8.78, 9.1, 41.85], [-8.4, 6.95, 41.77], [-2.18, 2.86, 41.74], [3.19, 7.4, 41.67], [-4.52, 15.3, 41.63], [-0.86, 1.06, 41.58], [-5.3, 5.29, 41.51], [-1.09, 4.1, 40.22], [-8.39, 10.36, 40.07], [-10.72, 10.18, 40.04], [-7.1, 14.54, 39.99], [1.18, 4.11, 39.86], [4.32, 8.26, 39.89], [3.21, 10.2, 39.8], [-8.72, 6.32, 39.6], [-1.71, 6.16, 39.64], [-9.03, 12.45, 39.61], [-1.69, 2.98, 38.3], [3.34, 7.21, 38.03], [-8.72, 9.44, 37.99], [-0.81, 0.89, 38.18], [-11.1, 9.51, 37.85], [-4.86, 5.36, 38.05], [-10.71, 7.34, 37.8], [0.48, 3.37, 37.85], [-2.65, 4.97, 37.85], [-8.42, 7.27, 37.62], [-5.94, 4.18, 36.66], [4.14, 8.56, 36.43], [-2.81, 2.32, 36.59], [0.41, 5.92, 36.23], [-5.17, 14.35, 36.0], [-8.19, 10.44, 36.01], [-6.64, 15.92, 35.39], [-10.55, 10.02, 35.75], [1.36, 3.99, 35.92], [-7.28, 8.43, 35.15], [-4.65, 11.27, 53.18], [-6.25, 6.99, 53.21], [0.59, 9.57, 53.22], [-3.92, 9.22, 53.09], [-1.67, 9.57, 52.99], [-7.94, 13.69, 53.0], [-1.25, 7.49, 52.9], [-2.61, 11.69, 52.89], [-5.84, 13.09, 53.06], [0.98, 7.42, 52.8], [-8.89, 12.45, 51.57], [-5.27, 8.38, 51.59], [-5.85, 10.61, 51.48], [-2.79, 14.17, 51.24], [-5.03, 14.45, 51.33], [1.2, 10.35, 51.26], [-4.18, 6.48, 51.22], [-1.1, 10.1, 50.93], [-1.72, 12.3, 50.95], [1.86, 8.26, 50.93], [-7.98, 13.34, 49.56], [-1.27, 7.46, 49.48], [-4.42, 8.95, 49.52], [-5.66, 13.24, 49.44], [-5.28, 11.09, 49.34], [0.92, 7.01, 49.31], [-3.05, 11.54, 49.25], [-7.64, 11.18, 49.2], [-7.09, 5.21, 49.15], [-2.19, 9.41, 49.1], [-7.34, 8.18, 47.75], [-2.14, 6.28, 47.68], [-7.63, 14.35, 47.65], [-0.85, 10.44, 47.56], [-5.07, 8.26, 47.44], [-1.94, 12.39, 47.44], [-3.03, 14.34, 47.33], [-5.62, 10.43, 47.23], [-7.99, 10.24, 47.21], [-2.79, 8.35, 47.13], [1.41, 7.1, 45.79], [-3.02, 11.33, 45.72], [-5.6, 13.62, 45.68], [-7.08, 4.99, 45.63], [-7.97, 13.7, 45.53], [-1.7, 9.52, 45.56], [-7.58, 11.55, 45.45], [-5.73, 7.55, 45.38], [0.49, 9.05, 45.41], [-5.24, 11.45, 45.29], [-2.66, 8.29, 43.97], [-2.16, 12.52, 43.91], [0.35, 6.45, 43.9], [-5.93, 10.03, 43.69], [1.18, 10.33, 43.65], [-5.06, 14.46, 43.65], [-1.07, 10.62, 43.61], [-7.36, 14.2, 43.4], [-4.85, 8.14, 43.39], [-4.35, 12.36, 43.33], [-1.76, 9.2, 42.01], [-7.5, 11.6, 41.89], [-1.27, 13.1, 41.92], [0.58, 9.1, 41.85], [0.96, 6.95, 41.77], [-5.3, 11.13, 41.74], [-6.17, 7.4, 41.67], [-1.4, 7.04, 41.63], [-3.98, 9.32, 41.58], [-8.42, 13.55, 41.51], [-4.24, 12.33, 40.14], [0.97, 10.4, 40.09], [-1.38, 10.21, 40.03], [-3.97, 6.32, 39.98], [-1.96, 12.37, 39.84], [-5.04, 8.28, 39.86], [-6.16, 10.21, 39.76], [0.7, 6.33, 39.62], [-4.88, 14.38, 39.61], [-5.91, 4.23, 39.59], [-4.86, 11.22, 38.16], [-6.12, 7.21, 37.98], [0.68, 9.54, 38.04], [-3.94, 9.12, 38.07], [-1.68, 9.55, 37.84], [-8.04, 13.56, 38.07], [-1.26, 7.41, 37.86], [-2.63, 11.67, 37.78], [-5.87, 13.22, 37.73], [1.09, 7.39, 37.61], [-9.1, 12.4, 36.62], [-5.28, 8.39, 36.35], [-6.05, 10.42, 36.55], [-2.85, 14.24, 35.98], [-1.77, 6.06, 36.22], [1.33, 10.51, 36.1], [-3.62, 7.1, 35.56], [-0.99, 10.06, 35.75], [-1.68, 12.23, 35.86], [2.07, 8.35, 35.58]], "largest_force_eV_per_A": 0.058}, "notes_on_the_results": {"warnings": ["Alone, the slab of SrAs has states deep in its gap, as a face that isn't fully reconstructed does. Its bare levels, the dipole and the work may therefore be far from a real surface's, and so may the line-up where the crystals hardly bond.", "The joined cell has rearranged, moving an atom of O in Y₂O₃ by 1.5 Å, and another search could end elsewhere."]}, "run_times": ["structure search with the learned potential PET-MAD and D3 (344 atoms): 748 s on 16 vCPUs (AMD EPYC).", "r²SCAN+rVV10 potentials and edges of a bulk crystal in our DFT code, 2 runs (12 to 40 atoms): 8 to 9 s each on 16 vCPUs (AMD EPYC).", "HSE06 band edges of a bulk crystal in our DFT code (12 atoms): 22 s on 16 vCPUs (AMD EPYC).", "HSE06 band edges of a bulk crystal in our DFT code (40 atoms): 12 s on 60 vCPUs (AMD EPYC).", "r²SCAN+rVV10 relaxation of a slab in our DFT code, 2 runs (344 atoms): 2,501 to 3,173 s each on 60 vCPUs (Intel Xeon).", "r²SCAN+rVV10 single point of a slab in our DFT code, 2 runs (344 atoms): 625 to 746 s each on 60 vCPUs (Intel Xeon).", "r²SCAN+rVV10 relaxation of a slab in our DFT code, 3 runs (144 to 200 atoms): 244 to 816 s each on 16 vCPUs (Intel Xeon).", "r²SCAN+rVV10 single point of a slab in our DFT code, 3 runs (144 to 200 atoms): 165 to 195 s each on 16 vCPUs (Intel Xeon)."]}